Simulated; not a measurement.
{"formula": "Fr2CoCrS4", "space_group": "Fddd", "property": "effective masses", "method": {"name": "r²SCAN+rVV10 without spin–orbit coupling or phonons, as the bare bands' conductivity masses, averaged over each edge's carriers at 300 K", "program": "The DFT code and BoltzTraP2 26.3.1", "known_error": "Our tests don't cover masses that fail their checks, or that are from a gap under 0.1 eV."}, "notes": ["The remaining notes are on the crystal's structure and ground state.", "Nearly all the compounds of Fr from which the hull is built are copies of like elements' compounds, so a missing competing phase is likelier than usual.", "r²SCAN's large moments can open a gap in a chalcogenide or pnictide of Fe, Co or Ni that is really a metal, as FeSe is, though a real gap may also be over twice as wide.", "r²SCAN+rVV10 can choose the wrong magnetic order, or give one to a crystal that really has none."], "caution": "Some of these results are doubtful; see the notes after them.", "structure": {"origin_choice": 2, "cell": {"a": 5.412, "b": 14.057, "c": 24.832}, "sites": [["Fr", "16g", 0.125, 0.125, 0.4483], ["Co", "8a", 0.125, 0.125, 0.125], ["Cr", "8b", 0.125, 0.125, 0.625], ["S", "32h", 0.1173, 0.289, 0.9253]], "relaxed_in": "r²SCAN+rVV10", "starting_structure": "a guess, made by putting other elements into another crystal's structure, with its cell estimated from like compounds, by learned potentials and a fit to DFT's volumes"}, "values": {"electron_mass_mₑ": null, "hole_mass_mₑ": null}, "ground_state": {"method": "r²SCAN+rVV10", "program": "dft", "energy_above_hull_meV_per_atom": 0, "magnetic_order": "ferrimagnetic", "kind_of_order_is_decided_in_this_method": false}, "notes_on_the_results": {"notes": ["Carrier masses, by BoltzTraP2 on the DFT code's bands in r²SCAN+rVV10 without spin–orbit coupling, whose gap is 0.10 eV. They are averaged over the carriers in all of a band edge's valleys at 300 K, with one relaxation time. Below, k is in the reciprocal axes of the conventional cell. The figures in these notes are only a guide, and aren't given as values.", "Electrons, whose edge lies at Γ: 1.98 mₑ along a, 10.1 along b and 10.6 along c, with a harmonic mean of 4.29. Their density-of-states mass, that of one band with both spins which would hold as many carriers as all their valleys do, is 3.11 mₑ. At the edge's own wavevector, the next band of its spin lies 0.08 eV higher. Among the states within 0.1 eV of the edge, that vertical distance falls to zero. The other spin's edge lies about 1.19 eV higher.", "Holes, whose edge lies at a point near k = (0.51, 0.13, 0.05): 0.94 mₑ along a, 8.01 along c and 24.4 along b, with a harmonic mean of 2.45. Their density-of-states mass, that of one band with both spins which would hold as many carriers as all their valleys do, is 3.26 mₑ. At the edge's own wavevector, the next band of its spin lies 0.15 eV lower. Among the states within 0.1 eV of the edge, that vertical distance falls to zero. The other spin's edge lies about 0.80 eV lower.", "With a gap under 0.1 eV the masses are unsure, since a slight error in the levels could close it, or change a light mass greatly.", "The remaining notes are on the crystal's structure and ground state.", "The magnetic order is undecided, since the lowest states are too close to rank with confidence."]}, "run_times": {"this_property": ["r²SCAN+rVV10 single point with band energies, 6 runs (16 atoms, 240 k-points, spin-polarised): from 2.7 min (bands at 1 k-point) to 7.6 min (bands at 320 k-points) on 16 vCPUs (Intel Xeon), summing to 28 min.", "BoltzTraP2, band interpolation and Boltzmann transport (16 atoms, 8 bands, 480 irreducible k-points): 5 s on 4 vCPUs (AMD EPYC).", "Together these used 7.4 vCPU-hours."]}}